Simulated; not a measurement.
{"property": "how strain changes a point defect's energies", "host": "β-Ga2O3", "formula": "Ga2O3", "defect": "C on a site of O paired with Zn on a site of Ga", "symbol": "C_O–Zn_Ga", "method": "Plane-wave PAW DFT, in a supercell of 170 sites with one k-point away from Γ, Gaussian smearing of 0.01 eV and no symmetry, at 0 K and without vibrations, dispersion or spin–orbit coupling. Each charge starts from its own lowest site, structure and spin, which a search of many sites, rebonded shapes and random moves had found in r²SCAN and HSE06, without strain and with an older build. HSE06 relaxed the atoms to 0.005 eV/Å without strain, and to 0.01 at each strain of the series. DD-r²SCAN and r²SCAN each moved the atoms again, without strain. Each method has its own lattice and elastic constants, and its cutoff's middle is 510 eV in HSE06, 570 eV in DD-r²SCAN and 570 eV in r²SCAN. DD-r²SCAN is a dielectric-dependent global hybrid on r²SCAN, whose 26.5% of exact exchange is the inverse of r²SCAN's optical permittivity. G₀W₀ gives only the slope of the host's gap, on r²SCAN's orbitals and lattice and among 4×2×2 k-points, and warned that its gap or screening isn't converged. Each relaxed cell was searched for lower electronic states, with an open shell's net spin held. A strained one starts from the unstrained structure and magnetic order, so another form may come lower under strain. Dipoles come from the stress less the perfect supercell's, averaged over the defect's own symmetry. Charged formation energies have Kumagai and Oba's correction, with r²SCAN's static permittivity and its slope in the strain. Their dipoles take the band edge's own slope, in place of the program's estimated offset.", "known_error": "Against measurements, and as a share of their mean size, HSE06 missed the volumes of 12 dopants in Si, Ge, GaAs and diamond by 20% on average, the pressure shifts of 16 levels in Si, Ge, GaAs and InP by 19%, and the traceless dipoles of 6 defects in Si and diamond by 26%, with every clear sign right. Most of those levels' shifts are largely the band's own. No other host was checked, and so no oxide or nitride.", "definitions": "Strain and stress are positive in tension. The conventional cell's a lies along x and its b in the plane of x and y, and tensors are listed as xx, yy, zz, yz, xz and xy. The elastic dipole is minus the formation energy's slope in the strain, with the atoms' chemical potentials fixed. The relaxation volume is that energy's slope in the pressure, where 1 Å³ is 6.24 meV/GPa. It's the crystal's change of volume at a fixed number of sites. An atom's listed neighbours are only its nearest, and may leave out bonds that are over about a tenth longer. A charged defect's values depend on where its electrons go, and have the Fermi level tied to the valence band's top unless they name the conduction band. Where a strain splits either edge, dipoles and slopes take its mean, while the series takes the highest valence state and the lowest conduction one. Under biaxial strain the crystal is a film on the named plane with a free face, and under uniaxial stress a bar along the named direction with free sides, both by linear elasticity. The values hold only for the printed form and its copies under the host's symmetry. Any form on an unlike site or along an unlike bond wasn't strained, though it can lie close in energy and have slopes of the other sign.", "notes": ["At the charge -1: In the search this pair lay above its separated parts at every Fermi level, so it isn't bound, and would last only while they can't move.", "By the search it can also take the charge -2 and +5, at which it wasn't strained.", "All the methods share a supercell and k-point that needn't have the host's symmetry. Where an unpaired electron has nearly equal orbitals to choose from, that can pick one or turn the dipole."], "host_crystal": {"space_group": "C2/m", "a_b_c_Å": {"HSE06": [12.279, 3.042, 5.808], "DD-r²SCAN": [12.163, 3.017, 5.77], "r²SCAN": [12.256, 3.04, 5.809]}, "β_in_HSE06_degrees": 103.8, "volume_per_atom_Å3": {"HSE06": 10.53, "DD-r²SCAN": 10.28, "r²SCAN": 10.51}, "bulk_modulus_GPa": {"HSE06": 181, "DD-r²SCAN": 197, "r²SCAN": 181}, "elastic_constants_in_HSE06_GPa": {"C11": 246, "C12": 127, "C13": 135, "C15": -19, "C22": 357, "C23": 81, "C25": 14, "C33": 358, "C35": 8, "C44": 52, "C46": 18, "C55": 76, "C66": 99}, "band_gap_eV": {"HSE06": 4.19, "DD-r²SCAN": 5.74, "r²SCAN": 3.02}, "gap_under_pressure_meV_per_GPa": {"HSE06": 46.3, "DD-r²SCAN": 44.7, "r²SCAN": 45.0, "G₀W₀": 53.8}, "dipole_to_add_per_unit_charge_for_the_conduction_band_in_HSE06_eV": [8.4, 7.8, 9.0, 0.0, -0.6, 0.0]}, "states": [{"charge": 3, "net_spin_μB": 0, "structure_in_HSE06": {"point_group_within_0.1_Å": "1", "in_words": "One Zn lies between the sites, with 1 O at 1.89 Å, 1 Ga at 2.47 Å and 1 Ga at 2.62 Å. One C lies between the sites, with 3 O at 1.26 to 1.30 Å. A site of Ga, which in the perfect crystal has 4 neighbours at a mean 1.84 Å, is empty, with 1 O at 1.56 Å and 2 O at 1.72 to 1.80 Å from its middle. A site of O, which in the perfect crystal has 3 neighbours at a mean 1.87 Å, is empty, with 1 Ga at 1.56 Å and 1 Ga at 2.15 Å from its middle. The host's other largest moves are O by 0.75 Å, O by 0.48 Å, O by 0.47 Å and Ga by 0.37 Å.", "nearest_atoms_Å": ["Zn 0.74 -0.19 0.22", "C -1.66 -0.07 -0.59", "O -0.80 -0.35 -1.48", "O -1.49 -0.44 0.62", "O -2.73 0.63 -0.82", "Ga 0.13 2.20 0.07", "O 1.01 -2.05 0.35", "Ga 3.06 0.95 0.70", "Ga -3.55 -0.79 0.86"]}, "Bader_charges_and_volumes_in_HSE06": "Zn +0.80 e and 12.4 Å³; C +2.38 e and 2.5 Å³; the perfect host's Ga +2.01 e and 7.7 Å³; the perfect host's O -1.34 e and 12.4 Å³", "elastic_dipole_eV": {"HSE06": [9.1, 10.0, 10.3, 0.1, 3.6, 4.1], "DD-r²SCAN": [9.1, 9.9, 9.2, -0.1, 4.1, 4.5], "r²SCAN": [7.6, 8.1, 9.0, -0.2, 3.1, 4.1]}, "relaxation_volume_Å3": {"HSE06": 8.6, "DD-r²SCAN": 7.7, "r²SCAN": 7.3}, "relaxation_volume_with_the_Fermi_level_at_the_conduction_band_Å3": {"HSE06": 30.9, "DD-r²SCAN": 29.2, "r²SCAN": 28.9}, "slopes_of_the_formation_energy": {"meV_per_%_of_biaxial_strain": {"(0 0 1)": {"HSE06": -132, "DD-r²SCAN": -138, "r²SCAN": -105}}, "meV_per_%_of_strain_under_uniaxial_stress": {"[1 0 0]": {"HSE06": -40, "DD-r²SCAN": -47, "r²SCAN": -34}}}}, {"charge": 0, "net_spin_μB": 1, "structure_in_HSE06": {"point_group_within_0.04_Å": "1", "in_words": "One C has 1 O at 1.45 Å and 2 Ga at 1.99 to 2.00 Å, and lies 0.73 Å from a site of O, which in the perfect crystal has 3 neighbours at a mean 1.87 Å. One Zn has 3 O at 1.89 to 1.95 Å and 1 C at 2.16 Å, and lies on a site of Ga, which in the perfect crystal has 4 neighbours at a mean 1.84 Å. The host's other largest moves are O by 0.66 Å. The largest moments, in μB, are 0.53 on C and 0.13 on Zn.", "nearest_atoms_Å": ["Zn -0.53 -0.80 -0.51", "C 0.52 0.80 0.51", "O 0.18 0.74 1.92", "O -0.96 -0.78 -2.34", "O 0.57 -2.35 -0.20", "O -1.93 -0.77 0.86", "Ga -0.52 2.20 -0.45", "Ga 2.48 0.67 0.09"]}, "Bader_charges_and_volumes_in_HSE06": "C -0.40 e and 10.8 Å³; Zn +1.27 e and 10.4 Å³", "elastic_dipole_eV": {"HSE06": [14.2, 8.4, 1.6, 0.6, 0.6, -2.4], "DD-r²SCAN": [14.9, 8.6, 2.0, 0.6, 0.8, -2.5], "r²SCAN": [13.4, 7.6, 1.0, 0.4, 0.7, -2.5]}, "relaxation_volume_Å3": {"HSE06": 8.1, "DD-r²SCAN": 7.8, "r²SCAN": 7.5}, "slopes_of_the_formation_energy": {"meV_per_%_of_biaxial_strain": {"(0 0 1)": {"HSE06": -217, "DD-r²SCAN": -224, "r²SCAN": -204}}, "meV_per_%_of_strain_under_uniaxial_stress": {"[1 0 0]": {"HSE06": -114, "DD-r²SCAN": -121, "r²SCAN": -111}}}}, {"charge": -1, "net_spin_μB": 0, "structure_in_HSE06": {"point_group_within_0.1_Å": "m", "in_words": "One C has 1 O at 1.61 Å, 2 Ga at 1.93 Å and 1 Zn at 2.00 Å, and lies 0.61 Å from a site of O, which in the perfect crystal has 3 neighbours at a mean 1.87 Å. One Zn has 1 C at 2.00 Å, 3 O at 2.05 to 2.10 Å and 2 O at 2.37 Å, and lies on a site of Ga, which in the perfect crystal has 6 neighbours at a mean 2.00 Å. The host's other largest moves are O by 0.60 Å.", "nearest_atoms_Å": ["C -0.98 0.00 0.18", "Zn 0.98 0.00 -0.18", "O -1.34 0.00 1.74", "Ga -1.87 1.50 -0.63", "Ga -1.88 -1.50 -0.63", "O 1.44 1.65 -1.31", "O 1.44 -1.65 -1.31", "O 2.91 -0.01 0.65", "O 0.91 -1.77 1.40", "O 0.91 1.76 1.40"]}, "Bader_charges_and_volumes_in_HSE06": "C -0.83 e and 11.4 Å³; Zn +1.25 e and 9.3 Å³", "elastic_dipole_eV": {"HSE06": [15.2, 14.6, -2.0, 0.0, -0.8, 0.0], "DD-r²SCAN": [15.9, 15.3, -1.9, 0.0, -0.6, 0.0], "r²SCAN": [14.8, 14.3, -2.0, 0.0, -0.4, 0.0]}, "relaxation_volume_Å3": {"HSE06": 9.1, "DD-r²SCAN": 8.9, "r²SCAN": 9.0}, "relaxation_volume_with_the_Fermi_level_at_the_conduction_band_Å3": {"HSE06": 1.7, "DD-r²SCAN": 1.7, "r²SCAN": 1.8}, "slopes_of_the_formation_energy": {"meV_per_%_of_biaxial_strain": {"(0 0 1)": {"HSE06": -309, "DD-r²SCAN": -323, "r²SCAN": -303}}, "meV_per_%_of_strain_under_uniaxial_stress": {"[1 0 0]": {"HSE06": -113, "DD-r²SCAN": -119, "r²SCAN": -111}}}}], "levels": [{"transition": "(+3/0)", "above_the_valence_band_eV": {"HSE06": 2.93, "DD-r²SCAN": 3.51, "r²SCAN": 1.93}, "growth_of_its_distance_from_the_valence_band_meV_per_GPa": {"HSE06": -1, "DD-r²SCAN": 0, "r²SCAN": 0}, "growth_of_its_distance_from_the_conduction_band_meV_per_GPa": {"HSE06": 47, "DD-r²SCAN": 44, "r²SCAN": 45}}, {"transition": "(0/-1)", "notes": ["These charges' lowest forms are different centres, on unlike sites, along unlike axes or with their parts exchanged. So this level and its shifts hold only if the defect can move from one to the other."], "above_the_valence_band_eV": {"HSE06": 3.04, "DD-r²SCAN": 3.85, "r²SCAN": 2.23}, "growth_of_its_distance_from_the_valence_band_meV_per_GPa": {"HSE06": 6, "DD-r²SCAN": 7, "r²SCAN": 9}, "growth_of_its_distance_from_the_conduction_band_meV_per_GPa": {"HSE06": 40, "DD-r²SCAN": 38, "r²SCAN": 36}}], "agreement_of_the_methods": "Each of the defect's volumes and slopes has 3 methods. Of the 14 that aren't close to zero, they agree on every sign, and their range is a median 8% of the largest size. They agree on the order of the charges' volumes.", "series_in_HSE06": {"hydrostatic_pressure": {"volume_change_%": [-1.5, 0.0, 1.5], "pressure_GPa": [2.8, 0.0, -2.63], "band_gap_eV": [4.316, 4.19, 4.065], "charge_+3": {"change_in_formation_energy_meV": [144, 0, -159], "the_same_at_the_conduction_band_meV": [521, 0, -535], "mean_distance_from_Zn_to_its_1_nearest_O_Å": [1.877, 1.886, 1.894], "mean_distance_from_C_to_its_3_nearest_O_Å": [1.28, 1.28, 1.28]}, "charge_0": {"change_in_formation_energy_meV": [135, 0, -138], "mean_distance_from_C_to_its_1_nearest_O_Å": [1.453, 1.451, 1.449], "mean_distance_from_Zn_to_its_3_nearest_O_Å": [1.913, 1.922, 1.931]}, "charge_-1": {"change_in_formation_energy_meV": [155, 0, -154], "mean_distance_from_C_to_its_1_nearest_O_Å": [1.606, 1.607, 1.608], "mean_distance_from_Zn_to_its_1_nearest_C_Å": [1.985, 1.995, 2.005]}, "(+3/0)_above_the_valence_band_eV": [2.928, 2.931, 2.938], "(0/-1)_between_different_centres_above_the_valence_band_eV": [3.063, 3.043, 3.026]}, "biaxial_strain_on_(0 0 1)": {"strain_%": [-2.0, -1.0, 0.0, 1.0, 2.0], "stress_GPa": [-7.17, -3.62, 0.0, 3.62, 7.17], "volume_change_per_unit_strain": 1.39, "band_gap_eV": [4.386, 4.293, 4.19, 4.038, 3.861], "rise_of_the_valence_top_beyond_its_mean_slope_meV": [-2, -1, 0, 41, 98], "charge_+3": {"change_in_formation_energy_meV": [247, 128, 0, -25, -26], "the_same_at_the_conduction_band_meV": [834, 437, 0, -481, -1013], "mean_distance_from_Zn_to_its_1_nearest_O_Å": [1.855, 1.87, 1.886, 1.903, 1.922], "mean_distance_from_C_to_its_3_nearest_O_Å": [1.28, 1.28, 1.28, 1.28, 1.28]}, "charge_0": {"change_in_formation_energy_meV": [414, 212, 0, -225, -465], "mean_distance_from_C_to_its_1_nearest_O_Å": [1.455, 1.453, 1.451, 1.448, 1.445], "mean_distance_from_Zn_to_its_3_nearest_O_Å": [1.914, 1.917, 1.922, 1.927, 1.933]}, "charge_-1": {"change_in_formation_energy_meV": [626, 310, 0, -350, -720], "mean_distance_from_C_to_its_1_nearest_O_Å": [1.614, 1.611, 1.607, 1.603, 1.598], "mean_distance_from_Zn_to_its_1_nearest_C_Å": [1.966, 1.981, 1.995, 2.009, 2.023]}, "(+3/0)_above_the_valence_band_eV": [2.987, 2.959, 2.931, 2.864, 2.784], "(0/-1)_between_different_centres_above_the_valence_band_eV": [3.256, 3.142, 3.043, 2.917, 2.788]}, "uniaxial_stress_along_[1 0 0]": {"strain_%": [-1.0, 0.0, 1.0], "stress_GPa": [-1.6, 0.0, 1.59], "volume_change_per_unit_strain": 0.39, "band_gap_eV": [4.221, 4.19, 4.157], "charge_+3": {"change_in_formation_energy_meV": [36, 0, -39], "the_same_at_the_conduction_band_meV": [129, 0, -138], "mean_distance_from_Zn_to_its_1_nearest_O_Å": [1.886, 1.886, 1.885], "mean_distance_from_C_to_its_3_nearest_O_Å": [1.28, 1.28, 1.28]}, "charge_0": {"change_in_formation_energy_meV": [115, 0, -114], "mean_distance_from_C_to_its_1_nearest_O_Å": [1.453, 1.451, 1.449], "mean_distance_from_Zn_to_its_3_nearest_O_Å": [1.92, 1.922, 1.924]}, "charge_-1": {"change_in_formation_energy_meV": [114, 0, -112], "mean_distance_from_C_to_its_1_nearest_O_Å": [1.613, 1.607, 1.603], "mean_distance_from_Zn_to_its_1_nearest_C_Å": [1.987, 1.995, 2.003]}, "(+3/0)_above_the_valence_band_eV": [2.957, 2.931, 2.906], "(0/-1)_between_different_centres_above_the_valence_band_eV": [3.042, 3.043, 3.044]}}, "run_times": ["HSE06 relaxation and search for lower states of the perfect supercell, in the DFT code (170 atoms): 29 s on one H200.", "HSE06 relaxation and search for lower states, in the DFT code, 3 runs (170 atoms): 31 to 33 s each on one H100.", "HSE06 relaxations and searches for lower states under strain of the perfect supercell, in the DFT code, 2 runs (170 atoms): 53 to 57 s each on one H200.", "HSE06 relaxations and searches for lower states under strain of the perfect supercell, in the DFT code (170 atoms): 91 s on one H100.", "HSE06 relaxations and searches for lower states under strain, in the DFT code, 3 runs (170 atoms): 200 to 207 s each on one H100.", "DD-r²SCAN relaxation and search for lower states of the perfect supercell, in the DFT code (170 atoms): 42 s on one H200.", "DD-r²SCAN relaxation and search for lower states, in the DFT code, 3 runs (170 atoms): 44 to 45 s each on one H100.", "r²SCAN relaxation and search for lower states of the perfect supercell, in the DFT code (170 atoms): 139 s on 8 vCPUs (AMD EPYC).", "r²SCAN relaxation and search for lower states, in the DFT code, 3 runs (170 atoms): 199 to 342 s each on 8 vCPUs (AMD EPYC 9755)."]}